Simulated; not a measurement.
{"title": "Ordered monolayers of R–SH (R = phenyl) on bare Ir(111)", "method": "Plane-wave PAW DFT in VASP 6.6.1, at 0 K with no vibrations. rev-vdW-DF2 relaxed the structures, and r²SCAN+rVV10, optB88-vdW and BEEF-vdW are single points on those. The three vdW-DFs use VASP's recommended PAW datasets at 500 eV, and r²SCAN+rVV10 harder ones at 600 eV. The single points have real-space projectors, a dipole correction and on a metal a finer mesh of k-points than the relaxations. Smearing is Gaussian, of 0.15 eV on a metal and otherwise 0.03, and energies are extrapolated to none. At each density, rigid molecules with extended chains were packed from random starts, the learned potential PET-MAD-S with D3 relaxed and varied the best of those, and DFT relaxed the lowest few. The free molecule is the lowest of up to four conformers, with its chain extended. Where a layer seemed to lie too high it had a further start, which was built from a like layer with another tail or on a like face, or came from a longer search on the potential. A further search started with a ring lying flat on the face, and kept only layers whose every molecule is bound to it.", "known_errors": "This kind of calculation missed our marks against measured monolayers, each of which was compared at its measured density, or else at the one with the lowest energy per molecule. For 33 layers the change of work function was off by 0.5 to 0.6 eV (69 to 87%, by the functional), mostly too negative, which is about as poor as guessing one value. Only 8 of those were measured from a clean face, and there rev-vdW-DF2 was off by 0.4 eV (56%). The tilts of 22 were off by 23° (109%), mostly too large. The thicknesses of 13 were off by 18%, and the densities of 18 by 19%, both mostly too small. The energies are unchecked. A second, harder search of 55 random layers found a packing over 0.1 eV lower for 3 of them, by up to 0.3 eV (16%). It moved their changes of work function, which depend strongly on the packing, by about 0.14 eV (12%) on average, and by up to 1.6 eV. Finer k-points moved 16 layers' energies by at most 0.02 eV (0.3% on average). The layer is a perfect crystal with at most three molecules in its cell, on a flat face. So small a cell can space the heads unevenly, which overstates a layer's crowding. A real layer has disordered chains, domains and pinholes, and may rebuild the face, as thiolates do on Cu, Ag and Au by binding adatoms. The search started from the stated form of the head, with acidic protons free to move, so another form may be lower. No barrier to forming the layer, or to its falling apart, was calculated. The energies leave out the entropy that a gas loses on binding, and any solvent, so they don't by themselves say which density forms. ", "face": {"name": "bare Ir(111)", "made": "The slab was cut from the bulk crystal, with 4 atomic layers. The lowest 2 are held at the bulk's places. It keeps the lattice constants of r²SCAN+rVV10, and was relaxed again in each layer's own cell."}, "molecule": {"formula": "C₆H₆S", "smiles": "Sc1ccccc1", "R": "phenyl"}, "equation": "R–SH → RS* + ½ H₂", "notation": "* marks what is on the face, and a negative energy is downhill from the clean face and the gas. A tilt is from the face's normal, and the thickness runs from the clean face's highest atom to each molecule's highest, both other than H, and is averaged over the cell's molecules. The change of work function is that of the vacuum level over the face, against that under the slab.", "layers": [{"molecules_per_nm²": 5.24, "area_per_molecule_Å²": 19.1, "molecules_in_the_cell": 2, "k_points": "6×8", "energy_of_the_equation_per_molecule_eV": {"rev-vdW-DF2": -1.59, "r²SCAN+rVV10": -1.8, "optB88-vdW": -1.6}, "energy_per_area_in_rev-vdW-DF2_eV_per_nm²": -8.3, "change_of_work_function_eV": {"rev-vdW-DF2": -2.63, "r²SCAN+rVV10": -2.65, "optB88-vdW": -2.58, "BEEF-vdW": -2.44}, "work_function_of_the_clean_slab_eV": {"rev-vdW-DF2": 5.79, "r²SCAN+rVV10": 5.65, "optB88-vdW": 5.78, "BEEF-vdW": 5.72}, "tilt_of_each_tail_degrees": [21, 17], "thickness_Å": 6.1, "each_molecule's_bonds_to_the_face_Å": ["S–Ir 2.34, S–Ir 2.37, S–Ir 2.66", "S–Ir 2.31, S–Ir 2.36, S–Ir 2.42"], "packings_relaxed_with_the_potential": 72, "DFT's_other_packings_above_it_eV_per_molecule": [0.0, 0.0]}, {"molecules_per_nm²": 4.49, "area_per_molecule_Å²": 22.3, "molecules_in_the_cell": 2, "k_points": "5×9", "energy_of_the_equation_per_molecule_eV": {"rev-vdW-DF2": -1.73, "r²SCAN+rVV10": -1.92, "optB88-vdW": -1.77}, "energy_per_area_in_rev-vdW-DF2_eV_per_nm²": -7.8, "change_of_work_function_eV": {"rev-vdW-DF2": -2.07, "r²SCAN+rVV10": -2.06, "optB88-vdW": -2.02, "BEEF-vdW": -1.9}, "work_function_of_the_clean_slab_eV": {"rev-vdW-DF2": 5.79, "r²SCAN+rVV10": 5.64, "optB88-vdW": 5.77, "BEEF-vdW": 5.72}, "tilt_of_each_tail_degrees": [26, 28], "thickness_Å": 5.7, "each_molecule's_bonds_to_the_face_Å": ["S–Ir 2.31, S–Ir 2.32, S–Ir 2.91", "S–Ir 2.34, S–Ir 2.35, S–Ir 2.83"], "packings_relaxed_with_the_potential": 57, "DFT's_other_packings_above_it_eV_per_molecule": [0.0, 0.1, 0.13]}, {"molecules_per_nm²": 3.93, "area_per_molecule_Å²": 25.5, "molecules_in_the_cell": 2, "k_points": "6×6", "energy_of_the_equation_per_molecule_eV": {"rev-vdW-DF2": -1.94, "r²SCAN+rVV10": -2.12, "optB88-vdW": -1.97}, "energy_per_area_in_rev-vdW-DF2_eV_per_nm²": -7.6, "change_of_work_function_eV": {"rev-vdW-DF2": -1.88, "r²SCAN+rVV10": -1.87, "optB88-vdW": -1.84, "BEEF-vdW": -1.72}, "work_function_of_the_clean_slab_eV": {"rev-vdW-DF2": 5.8, "r²SCAN+rVV10": 5.65, "optB88-vdW": 5.78, "BEEF-vdW": 5.73}, "tilt_of_each_tail_degrees": [37, 37], "thickness_Å": 5.3, "each_molecule's_bonds_to_the_face_Å": ["S–Ir 2.33, S–Ir 2.34, S–Ir 2.94", "S–Ir 2.33, S–Ir 2.34, S–Ir 2.94"], "packings_relaxed_with_the_potential": 70, "DFT's_other_packings_above_it_eV_per_molecule": [0.01, 0.01]}], "between_the_densities": {"molecules_per_nm²_with_the_lowest_energy_per_molecule": {"rev-vdW-DF2": 3.93, "r²SCAN+rVV10": 3.93, "optB88-vdW": 3.93, "BEEF-vdW": 3.93}, "one_density_is_within_0.05_eV_of_the_lowest_in_every_method": true, "energy_of_each_added_molecule_eV": {"from 3.93 to 4.49 per nm²": {"rev-vdW-DF2": -0.3, "r²SCAN+rVV10": -0.5, "optB88-vdW": -0.4, "BEEF-vdW": 0.4}, "from 4.49 to 5.24 per nm²": {"rev-vdW-DF2": -0.7, "r²SCAN+rVV10": -1.1, "optB88-vdW": -0.5, "BEEF-vdW": 0.3}}, "note": "An added molecule's energy is a small difference between two layers, which magnifies their errors several times."}, "structure_of_one_layer": {"molecules_per_nm²": 4.49, "cell_Å": [[-9.488, -2.348, 0.0], [0.0, -4.695, 0.0], [0.0, 0.0, 30.0]], "atoms_Å": ["Ir -2.71 -3.13 1.00 held", "Ir -1.36 -3.91 3.21 held", "Ir -0.00 -4.69 5.41", "Ir -8.10 -3.16 7.59", "Ir 0.00 -3.13 1.00 held", "Ir -8.13 -6.26 3.21 held", "Ir -6.77 -2.35 5.42", "Ir -5.46 -3.13 7.69", "Ir -1.36 -0.78 1.00 held", "Ir 0.00 -1.57 3.21 held", "Ir -8.14 -4.71 5.43", "Ir -6.80 -5.51 7.60", "Ir -6.78 -5.48 1.00 held", "Ir -5.42 -1.57 3.21 held", "Ir -4.06 -2.34 5.43", "Ir -2.70 -3.08 7.59", "Ir -8.13 -3.13 1.00 held", "Ir -6.78 -3.91 3.21 held", "Ir -5.42 -4.69 5.42", "Ir -4.08 -5.49 7.69", "Ir -5.42 -3.13 1.00 held", "Ir -4.07 -3.91 3.21 held", "Ir -2.71 -4.69 5.45", "Ir -1.36 -0.78 7.71", "Ir -4.07 -5.48 1.00 held", "Ir -2.71 -1.57 3.21 held", "Ir -1.35 -2.33 5.45", "Ir 0.02 -3.13 7.72", "S -4.55 -4.17 9.54", "C -5.67 -4.81 10.80", "C -5.24 -5.90 11.57", "C -5.81 -6.12 12.82", "C -6.82 -5.27 13.30", "C -7.27 -4.22 12.50", "C -6.71 -3.99 11.24", "H -4.44 -6.55 11.21", "H -5.47 -6.96 13.43", "H -7.26 -5.44 14.29", "H -8.05 -3.55 12.86", "H -7.04 -3.15 10.63", "S -9.83 -6.83 9.58", "C -10.74 -6.12 10.95", "C -10.17 -5.01 11.58", "C -10.65 -4.60 12.83", "C -11.72 -5.27 13.43", "C -12.30 -6.36 12.79", "C -11.80 -6.81 11.56", "H -9.35 -4.49 11.09", "H -10.21 -3.73 13.32", "H -12.10 -4.93 14.39", "H -13.13 -6.90 13.25", "H -12.18 -7.71 11.09"]}, "run_times": ["rev-vdW-DF2 relaxation of a molecule in VASP, with the learned potential PET-MAD-S choosing the steps (13 atoms): 258 s on 32 vCPUs (AMD EPYC).", "single points of a molecule in VASP, in rev-vdW-DF2, optB88-vdW, BEEF-vdW (13 atoms): 193 s on 32 vCPUs (AMD EPYC).", "single points of a molecule in VASP, in r²SCAN+rVV10 (13 atoms): 223 s on 32 vCPUs (AMD EPYC).", "rev-vdW-DF2 relaxation of a molecule in VASP, with the learned potential PET-MAD-S choosing the steps (2 atoms): 160 s on 8 vCPUs (AMD EPYC).", "single points of a molecule in VASP, in rev-vdW-DF2, optB88-vdW, BEEF-vdW (2 atoms): 206 s on 8 vCPUs (AMD EPYC).", "single points of a molecule in VASP, in r²SCAN+rVV10 (2 atoms): 183 s on 8 vCPUs (AMD EPYC).", "search over packings with the learned potential PET-MAD-S and D3, 7 runs (48 to 56 atoms): 184 to 408 s each on 32 vCPUs (AMD EPYC, Intel Xeon).", "rev-vdW-DF2 relaxation in VASP, with the learned potential PET-MAD-S choosing the steps, 13 runs (24 to 48 atoms): 561 to 3,717 s each on 16 vCPUs (AMD EPYC, Intel Xeon).", "single points in VASP, in rev-vdW-DF2, optB88-vdW, BEEF-vdW, 9 runs (24 to 48 atoms): 1,215 to 2,816 s each on 16 vCPUs (AMD EPYC, Intel Xeon).", "single points in VASP, in r²SCAN+rVV10, 6 runs (24 to 56 atoms): 2,589 to 5,274 s each on 32 vCPUs (AMD EPYC).", "single points in VASP, in rev-vdW-DF2, with spin (48 atoms): 602 s on 16 vCPUs (Intel Xeon).", "rev-vdW-DF2 relaxation in VASP, with the learned potential PET-MAD-S choosing the steps, 7 runs (52 to 56 atoms): 914 to 3,937 s each on 32 vCPUs (AMD EPYC, Intel Xeon).", "single points in VASP, in rev-vdW-DF2, optB88-vdW, BEEF-vdW, 5 runs (52 to 56 atoms): 1,880 to 3,489 s each on 32 vCPUs (AMD EPYC, Intel Xeon).", "single points in VASP, in rev-vdW-DF2, with spin, 2 runs (52 to 56 atoms): 589 to 1,358 s each on 32 vCPUs (AMD EPYC, Intel Xeon)."]}